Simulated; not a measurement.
{"property": "how strain changes a point defect's energies", "host": "α-quartz", "formula": "SiO2", "defect": "C on a site of Si paired with Hf on a site of Si", "symbol": "C_Si–Hf_Si", "method": "Plane-wave PAW DFT, in a supercell of 144 sites with one k-point away from Γ, Gaussian smearing of 0.01 eV and no symmetry, at 0 K and without vibrations, dispersion or spin–orbit coupling. Each charge starts from its own lowest site, structure and spin, which a search of many sites, rebonded shapes and random moves had found in r²SCAN and HSE06, without strain and with an older build. HSE06 relaxed the atoms to 0.005 eV/Å without strain, and to 0.01 at each strain of the series. DD-r²SCAN and r²SCAN each moved the atoms again, without strain. Each method has its own lattice and elastic constants, and its cutoff's middle is 510 eV in HSE06, 570 eV in DD-r²SCAN and 570 eV in r²SCAN. DD-r²SCAN is a dielectric-dependent global hybrid on r²SCAN, whose 41.7% of exact exchange is the inverse of r²SCAN's optical permittivity. G₀W₀ gives only the slope of the host's gap, on r²SCAN's orbitals and lattice and among 4×4×2 k-points, and warned that its gap or screening isn't converged. Each relaxed cell was searched for lower electronic states, with an open shell's net spin held. A strained one starts from the unstrained structure and magnetic order, so another form may come lower under strain. Dipoles come from the stress less the perfect supercell's, averaged over the defect's own symmetry. Charged formation energies have Kumagai and Oba's correction, with r²SCAN's static permittivity and its slope in the strain. Their dipoles take the band edge's own slope, in place of the program's estimated offset.", "known_error": "Against measurements, and as a share of their mean size, HSE06 missed the volumes of 12 dopants in Si, Ge, GaAs and diamond by 20% on average, the pressure shifts of 16 levels in Si, Ge, GaAs and InP by 19%, and the traceless dipoles of 6 defects in Si and diamond by 26%, with every clear sign right. Most of those levels' shifts are largely the band's own. No other host was checked, and so no oxide or nitride.", "definitions": "Strain and stress are positive in tension. The conventional cell's a lies along x and its b in the plane of x and y, and tensors are listed as xx, yy, zz, yz, xz and xy. The elastic dipole is minus the formation energy's slope in the strain, with the atoms' chemical potentials fixed. The relaxation volume is that energy's slope in the pressure, where 1 Å³ is 6.24 meV/GPa. It's the crystal's change of volume at a fixed number of sites. An atom's listed neighbours are only its nearest, and may leave out bonds that are over about a tenth longer. A charged defect's values depend on where its electrons go, and have the Fermi level tied to the valence band's top unless they name the conduction band. Where a strain splits either edge, dipoles and slopes take its mean, while the series takes the highest valence state and the lowest conduction one. Under biaxial strain the crystal is a film on the named plane with a free face, and under uniaxial stress a bar along the named direction with free sides, both by linear elasticity. Planes or directions that are alike in HSE06 are listed apart where another method tells them apart. They may be alike only by chance. Otherwise that method's state has less symmetry, or a slight distortion was averaged away in HSE06, and then which of them is singled out is arbitrary. Slopes are for the printed orientation under each equivalent plane or direction. The series takes at each sign the one that lowers the energy most, as if the defect could turn. Each charge is oriented and turned by itself, so the difference of two charges' printed slopes needn't be a level's. The values hold only for the printed form and its copies under the host's symmetry. Any form on an unlike site or along an unlike bond wasn't strained, though it can lie close in energy and have slopes of the other sign.", "notes": ["In this host relaxation volumes, and the slopes that follow from them, can depend on the supercell's size. In r²SCAN a larger supercell changed 5 of 14 tested states' relaxation volumes in this host by 12 to 26%.", "A charged state's volume from the pressure series' energies is rough in this host. A level that involves a strongly relaxed state can depend on the cell. ", "By the search it can also take the charge -2, at which it wasn't strained.", "All the methods share a supercell and k-point that needn't have the host's symmetry. Where an unpaired electron has nearly equal orbitals to choose from, that can pick one or turn the dipole."], "host_crystal": {"space_group": "P3_221", "a_b_c_Å": {"HSE06": [4.982, 4.982, 5.467], "DD-r²SCAN": [4.904, 4.904, 5.392], "r²SCAN": [4.919, 4.919, 5.416]}, "volume_per_atom_Å3": {"HSE06": 13.06, "DD-r²SCAN": 12.48, "r²SCAN": 12.61}, "bulk_modulus_GPa": {"HSE06": 32, "DD-r²SCAN": 36, "r²SCAN": 38}, "elastic_constants_in_HSE06_GPa": {"C11": 87, "C12": -3, "C13": 7, "C14": 20, "C24": -20, "C33": 94, "C44": 55, "C56": 20, "C66": 45}, "band_gap_eV": {"HSE06": 7.7, "DD-r²SCAN": 10.63, "r²SCAN": 6.61}, "gap_under_pressure_meV_per_GPa": {"HSE06": 105.0, "DD-r²SCAN": 129.0, "r²SCAN": 93.1, "G₀W₀": 77.2}, "dipole_to_add_per_unit_charge_for_the_conduction_band_in_HSE06_eV": [3.5, 3.5, 3.0, 0.0, 0.0, 0.0]}, "states": [{"charge": 1, "net_spin_μB": 1, "structure_in_HSE06": {"point_group_within_0.04_Å": "1", "in_words": "One Hf has 3 O at 1.90 Å and 1 O at 2.06 Å, and lies 0.36 Å from a site of Si, which in the perfect crystal has 4 neighbours at a mean 1.61 Å. One C lies between the sites, with 3 O at 1.25 to 1.29 Å. One O lies between the sites, with 1 C at 1.25 Å. A site of O, which in the perfect crystal has 2 neighbours at a mean 1.61 Å, is empty, with 1 Hf at 1.26 Å from its middle. A site of Si, which in the perfect crystal has 4 neighbours at a mean 1.61 Å, is empty, with 1 O at 1.52 Å, 1 O at 1.68 Å and 1 O at 1.84 Å from its middle. The host's other largest moves are O by 0.64 Å, O by 0.49 Å and O by 0.31 Å. The largest moments, in μB, are 0.86 on O.", "nearest_atoms_Å": ["Hf 0.92 -1.36 -0.78", "O -0.48 0.08 -0.30", "C -0.84 0.85 0.60", "O -1.00 2.10 0.38", "O -1.08 0.39 1.79", "O 1.68 0.56 1.34", "O 2.03 -2.29 0.45", "O 0.02 -2.74 -1.73", "O 2.10 -0.69 -2.10"]}, "Bader_charges_and_volumes_in_HSE06": "Hf +2.76 e and 12.3 Å³; C +2.48 e and 2.6 Å³; O -1.31 e and 15.3 Å³; the perfect host's O -1.68 e and 18.2 Å³; the perfect host's Si +3.35 e and 2.7 Å³", "elastic_dipole_eV": {"HSE06": [3.2, 5.4, 0.2, -0.4, 0.8, 0.3], "DD-r²SCAN": [2.5, 6.2, 0.3, -0.6, 0.7, 0.3], "r²SCAN": [2.3, 6.4, 0.9, -1.7, -0.1, -0.4]}, "relaxation_volume_Å3": {"HSE06": 15.6, "DD-r²SCAN": 14.4, "r²SCAN": 14.3}, "relaxation_volume_with_the_Fermi_level_at_the_conduction_band_Å3": {"HSE06": 32.5, "DD-r²SCAN": 35.1, "r²SCAN": 29.2}, "slopes_of_the_formation_energy": {"meV_per_%_of_biaxial_strain": {"(0 0 1)": {"HSE06": -86, "DD-r²SCAN": -87, "r²SCAN": -85}}, "meV_per_%_of_strain_under_uniaxial_stress": {"[1 0 0]": {"HSE06": -31, "DD-r²SCAN": -19, "r²SCAN": -17}, "[1 1 0]": {"HSE06": -47, "DD-r²SCAN": -47, "r²SCAN": -40}, "[0 1 0]": {"HSE06": -46, "DD-r²SCAN": -46, "r²SCAN": -48}}}}, {"charge": 0, "net_spin_μB": 0, "structure_in_HSE06": {"point_group_within_0.1_Å": "1", "in_words": "One Hf has 4 O at 1.92 to 1.95 Å, and lies 0.31 Å from a site of Si, which in the perfect crystal has 4 neighbours at a mean 1.61 Å. One C has 4 O at 1.35 to 1.40 Å, and lies 0.28 Å from a site of Si, which in the perfect crystal has 4 neighbours at a mean 1.61 Å. The host's other largest moves are O by 0.63 Å, O by 0.39 Å, O by 0.35 Å and O by 0.34 Å.", "nearest_atoms_Å": ["Hf 0.46 -1.18 -0.92", "C -0.51 1.14 0.92", "O -0.62 0.20 -0.05", "O -0.92 2.37 0.42", "O -1.26 0.77 2.02", "O 0.82 1.26 1.32", "O 1.65 -2.02 0.31", "O -0.57 -2.54 -1.80", "O 1.60 -0.48 -2.29"]}, "Bader_charges_and_volumes_in_HSE06": "Hf +2.74 e and 12.4 Å³; C +2.33 e and 2.2 Å³", "elastic_dipole_eV": {"HSE06": [-7.2, 5.3, -1.8, 1.9, -0.5, 1.3], "DD-r²SCAN": [-7.0, 5.9, -1.5, 1.9, -0.5, 1.1], "r²SCAN": [-6.2, 5.6, -1.1, 1.7, -0.6, 1.0]}, "relaxation_volume_Å3": {"HSE06": -6.0, "DD-r²SCAN": -3.6, "r²SCAN": -2.3}, "slopes_of_the_formation_energy": {"meV_per_%_of_biaxial_strain": {"(0 0 1)": {"HSE06": 16, "DD-r²SCAN": 9, "r²SCAN": 4}}, "meV_per_%_of_strain_under_uniaxial_stress": {"[1 0 0]": {"HSE06": 80, "DD-r²SCAN": 85, "r²SCAN": 76}, "[1 1 0]": {"HSE06": -41, "DD-r²SCAN": -50, "r²SCAN": -48}, "[0 1 0]": {"HSE06": -16, "DD-r²SCAN": -24, "r²SCAN": -24}}}}], "levels": [{"transition": "(+1/0)", "above_the_valence_band_eV": {"HSE06": 1.21, "DD-r²SCAN": 2.89, "r²SCAN": 0.33}, "growth_of_its_distance_from_the_valence_band_meV_per_GPa": {"HSE06": -135, "DD-r²SCAN": -113, "r²SCAN": -104}, "growth_of_its_distance_from_the_conduction_band_meV_per_GPa": {"HSE06": 240, "DD-r²SCAN": 242, "r²SCAN": 197}}], "agreement_of_the_methods": "Each of the defect's volumes and slopes has 3 methods. Of the 13 that aren't close to zero, they agree on every sign, and their range is a median 17% of the largest size. They agree on the order of the charges' volumes.", "series_in_HSE06": {"hydrostatic_pressure": {"volume_change_%": [-1.5, 0.0, 1.5], "pressure_GPa": [0.52, 0.0, -0.45], "band_gap_eV": [7.754, 7.702, 7.649], "charge_+1": {"change_in_formation_energy_meV": [47, 0, -42], "the_same_at_the_conduction_band_meV": [99, 0, -96], "mean_distance_from_Hf_to_its_4_nearest_O_Å": [1.939, 1.94, 1.94], "mean_distance_from_C_to_its_3_nearest_O_Å": [1.272, 1.272, 1.272]}, "charge_0": {"change_in_formation_energy_meV": [-16, 0, 20], "mean_distance_from_Hf_to_its_4_nearest_O_Å": [1.928, 1.928, 1.928], "mean_distance_from_C_to_its_4_nearest_O_Å": [1.381, 1.381, 1.381]}, "(+1/0)_above_the_valence_band_eV": [1.142, 1.205, 1.268]}, "biaxial_strain_on_(0 0 1)": {"strain_%": [-2.0, -1.0, 0.0, 1.0, 2.0], "stress_GPa": [-1.82, -0.88, 0.0, 0.78, 1.53], "volume_change_per_unit_strain": 1.85, "band_gap_eV": [7.834, 7.768, 7.702, 7.633, 7.55], "rise_of_the_valence_top_beyond_its_mean_slope_meV": [-1, -1, 0, 4, 21], "charge_+1": {"change_in_formation_energy_meV": [152, 80, 0, -89, -176], "the_same_at_the_conduction_band_meV": [284, 146, 0, -158, -328], "mean_distance_from_Hf_to_its_4_nearest_O_Å": [1.936, 1.938, 1.94, 1.942, 1.946], "mean_distance_from_C_to_its_3_nearest_O_Å": [1.272, 1.272, 1.272, 1.272, 1.272]}, "charge_0": {"change_in_formation_energy_meV": [-26, -15, 0, 19, 44], "mean_distance_from_Hf_to_its_4_nearest_O_Å": [1.927, 1.928, 1.928, 1.928, 1.927], "mean_distance_from_C_to_its_4_nearest_O_Å": [1.38, 1.381, 1.381, 1.381, 1.381]}, "(+1/0)_above_the_valence_band_eV": [1.027, 1.11, 1.205, 1.313, 1.425]}, "uniaxial_stress_along_[1 0 0]_unless_another_is_named": {"strain_%": [-1.0, 0.0, 1.0], "stress_GPa": [-0.8, 0.0, 0.8], "volume_change_per_unit_strain": 0.89, "band_gap_eV": [7.733, 7.702, 7.657], "rise_of_the_valence_top_beyond_its_mean_slope_meV": [0, 0, 13], "charge_+1": {"direction": ["[1 0 0]", null, "[1 1 0]"], "change_in_formation_energy_meV": [24, 0, -36], "the_same_at_the_conduction_band_meV": [55, 0, -82], "mean_distance_from_Hf_to_its_4_nearest_O_Å": [1.939, 1.94, 1.939], "mean_distance_from_C_to_its_3_nearest_O_Å": [1.272, 1.272, 1.272]}, "charge_0": {"direction": ["[1 0 0]", null, "[1 1 0]"], "change_in_formation_energy_meV": [-78, 0, -43], "mean_distance_from_Hf_to_its_4_nearest_O_Å": [1.929, 1.928, 1.929], "mean_distance_from_C_to_its_4_nearest_O_Å": [1.381, 1.381, 1.381]}, "(+1/0)_above_the_valence_band_eV": [1.103, 1.205, 1.199]}}, "run_times": ["HSE06 relaxation and search for lower states of the perfect supercell, in the DFT code (144 atoms): 24 s on one H200.", "HSE06 relaxation and search for lower states, in the DFT code, 2 runs (144 atoms): 26 to 52 s each on one H100.", "HSE06 relaxations and searches for lower states under strain of the perfect supercell, in the DFT code, 2 runs (144 atoms): 36 to 37 s each on one H100.", "HSE06 relaxations and searches for lower states under strain of the perfect supercell, in the DFT code, 2 runs (144 atoms): 39 to 68 s each on one H200.", "HSE06 relaxations and searches for lower states under strain, in the DFT code, 2 runs (144 atoms): 154 to 377 s each on one H100.", "DD-r²SCAN relaxation and search for lower states of the perfect supercell, in the DFT code (144 atoms): 47 s on one H200.", "DD-r²SCAN relaxation and search for lower states, in the DFT code, 2 runs (144 atoms): 49 to 63 s each on one H100.", "r²SCAN relaxation and search for lower states of the perfect supercell, in the DFT code (144 atoms): 97 s on 8 vCPUs (AMD EPYC).", "r²SCAN relaxation and search for lower states, in the DFT code, 2 runs (144 atoms): 196 to 391 s each on 8 vCPUs (AMD EPYC 9755)."]}